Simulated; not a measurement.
{"property": "wetting of a surface by a metal: the energies of its first pseudomorphic layers", "metal": "Ta", "substrate": "Zr(0001)", "series": ["Whole layers on Zr(0001), by the metal", "Whole layers of Ta, by the substrate"], "slab": "The slab was cut from the bulk crystal, and its lowest 2 atoms are held. Its cell has 8 atoms.", "method": "Plane-wave PAW DFT, with a dipole correction, a 15×15 k-mesh and 0.15 eV of Gaussian smearing, from which the energies are extrapolated to none. r²SCAN+rVV10 (cutoff 450 eV) chose the structures. PBEsol (420 eV), rev-vdW-DF2 (420 eV) and RPBE (420 eV) relaxed those again wherever they give a value, with no wider search. Each of these has its own lattice constant, with r²SCAN+rVV10's c/a. In the DFT code each final energy had a search for lower electronic states with collinear spins, which doesn't try every magnetic order. There is no spin–orbit, zero-point or thermal term, and no vibrations were calculated. The free atom is in each method's lowest state, which needn't be the real atom's.", "search": "Each layer has one atom in the face's smallest cell. It was relaxed from each deep hollow of the best stack so far. Each method then relaxed the best again from a shifted start with no symmetry, while the other places may be saddles. The buried layer began as the first, with its atom and the substrate's top one swapped. The face's smallest cell allows nothing with a longer period, such as a slightly denser or looser layer, a dislocation, a ripple, or an alloy or antiferromagnetic order within a layer, any of which could lie lower. The clean face is unreconstructed too, which favours wetting where the real one reconstructs.", "definitions": "A layer's energy is the best stack's with it less the best without it, for each atom, over the unstrained bulk metal. If the first is negative, a whole layer is lower than large islands on this bare surface, so the metal wets it in equilibrium. If it's positive, this pseudomorphic layer alone doesn't wet.", "known_errors": "This method missed our own mark against measurements. In r²SCAN+rVV10 the first layer's sign gave the observed growth in 29 of 35 pairs, and wrongly said 'wets' in 1 and 'does not wet' in 5, while guessing that metals alone are wetted gets 29. Most of the latter misses are cobalt's. Real growth needn't be in equilibrium, and no nitride or carbide was among those pairs. On twelve of their own faces, metals' layers, which should be zero, were within 0.04 eV of it (about 1% of their cohesive energies). The smallest cell can hold a layer that isn't stable. Growing a stack layer by layer can miss a lower one. ", "doubts": ["Some of these results are doubtful; see the notes after them."], "layers'_energies_over_the_bulk_metal_eV": {"layer 1": {"r²SCAN+rVV10": 1.16, "PBEsol": 1.01, "rev-vdW-DF2": 0.96, "RPBE": 0.97}, "layer 2": {"r²SCAN+rVV10": 0.15, "PBEsol": 0.13, "rev-vdW-DF2": 0.13, "RPBE": 0.14}, "layer 3": {"r²SCAN+rVV10": 0.38, "PBEsol": 0.31, "rev-vdW-DF2": 0.31, "RPBE": 0.33}}, "agreement_on_the_sign": {"layer 1": "all 4 methods agree", "layer 2": "all 4 methods agree", "layer 3": "all 4 methods agree"}, "first_layer's_change_of_the_surface_energy_J_per_m2": {"r²SCAN+rVV10": 2.05, "PBEsol": 1.83, "rev-vdW-DF2": 1.74, "RPBE": 1.68}, "first_layer's_binding_against_free_atoms_eV": {"r²SCAN+rVV10": 7.14, "PBEsol": 7.93, "rev-vdW-DF2": 7.29, "RPBE": 6.51}, "first_layer_buried_under_the_substrate's_top_layer_over_lying_on_it_eV": {"r²SCAN+rVV10": -0.57, "PBEsol": -0.55, "rev-vdW-DF2": -0.51, "RPBE": -0.48}, "free_atom's_unpaired_electrons": {"r²SCAN+rVV10": 3.0, "PBEsol": 3.0, "rev-vdW-DF2": 3.0, "RPBE": 3.0}, "bulk_metal_cohesive_energy_eV": {"r²SCAN+rVV10": 8.31, "PBEsol": 8.93, "rev-vdW-DF2": 8.26, "RPBE": 7.48}, "in_r²SCAN+rVV10": {"surface_cell_ang": [[3.234, 0.0], [1.617, 2.8]], "bulk_metal": "bcc, with a = 3.294 Å", "principal_strains_of_the_layers_percent": {"against its own bcc (110)": [20.2, -1.8], "against fcc (111) at the same volume per atom": [10.2, 10.2]}, "clean_slab": {"work_function_eV": 4.08}, "with 1 layer": {"neighbours_beneath_from_the_first_layer_up": ["3 Zr at 2.93 Å, and straight above Zr at a depth of 4.90 Å"], "top_layer's_other_places_over_this_one_eV": {"3 Zr at 2.94 Å": 0.05}, "Hirshfeld_moments_from_the_first_layer_up_muB": [0.37], "top_layer's_d_band_centre_within_-10_to_8_eV_of_the_Fermi_level_eV": 0.84, "work_function_eV": 4.55, "atoms_ang": ["Zr 0.000 0.000 2.000", "Zr 3.234 1.867 4.569", "Zr 0.000 0.000 7.170", "Zr 3.233 1.866 9.738", "Zr -0.002 -0.001 12.307", "Zr 3.232 1.865 14.869", "Zr -0.002 -0.002 17.436", "Zr 3.232 1.865 20.073", "Ta 4.848 2.798 22.333"]}, "with 2 layers": {"neighbours_beneath_from_the_first_layer_up": ["2 Zr at 2.90 Å", "2 Ta at 2.62 Å"], "Hirshfeld_moments_from_the_first_layer_up_muB": [0.04, 0.81], "top_layer's_d_band_centre_within_-10_to_8_eV_of_the_Fermi_level_eV": 1.19, "work_function_eV": 4.29, "atoms_ang": ["Zr 0.000 0.000 2.000", "Zr 3.234 1.867 4.569", "Zr 0.000 0.000 7.170", "Zr 3.235 1.868 9.742", "Zr -0.002 -0.001 12.300", "Zr 3.244 1.873 14.878", "Zr 0.005 0.002 17.435", "Zr 3.205 1.852 20.013", "Ta 5.364 3.099 22.405", "Ta 7.769 4.488 24.467"]}, "with 3 layers": {"neighbours_beneath_from_the_first_layer_up": ["2 Zr at 2.92 Å and 1 Zr at 3.24 Å", "2 Ta at 2.72 Å", "2 Ta at 2.65 Å, and straight above Ta at a depth of 4.29 Å"], "top_layer's_other_places_over_this_one_eV": {"3 Ta at 2.73 Å, and straight above Zr at a depth of 6.44 Å": 0.13}, "Hirshfeld_moments_from_the_first_layer_up_muB": [-0.02, -0.01, -0.76], "top_layer's_d_band_centre_within_-10_to_8_eV_of_the_Fermi_level_eV": 1.16, "work_function_eV": 4.41, "atoms_ang": ["Zr 0.000 0.000 2.000", "Zr 3.234 1.867 4.569", "Zr 0.001 -0.001 7.170", "Zr 3.236 1.865 9.740", "Zr 0.001 -0.004 12.302", "Zr 3.244 1.867 14.876", "Zr -0.008 -0.012 17.433", "Zr 3.198 1.838 20.031", "Ta 5.120 2.949 22.392", "Ta 7.515 4.332 24.574", "Ta 9.895 5.705 26.679"]}, "with the buried layer": {"top_atoms_ang": ["Zr 3.229 1.864 14.868", "Zr 0.027 0.015 17.453", "Ta 2.714 1.567 19.829", "Zr 5.147 2.971 22.115"]}}, "notes_on_the_results": {"doubts": ["The clean slab is magnetic in r²SCAN+rVV10 and RPBE, which may be an artefact, and the energies there include whatever of that magnetism the metal quenches.", "With the stack of 1, a layer moved from r²SCAN+rVV10's structure by 0.8 Å in PBEsol and 0.8 Å in rev-vdW-DF2, so that energy is of another structure, which also affects any that is counted from it.", "With the stack of 3, a layer moved from r²SCAN+rVV10's structure by 0.3 Å in PBEsol and 0.3 Å in rev-vdW-DF2, so that energy is of another structure, which also affects any that is counted from it.", "With the buried layer, a layer moved from r²SCAN+rVV10's structure by 0.3 Å in RPBE, so that energy is of another structure, which also affects any that is counted from it."]}, "run_times": ["r²SCAN+rVV10 relaxation of a bulk metal in the DFT code, 2 runs (1 to 2 atoms): 12 to 15 s each on 8 vCPUs (AMD EPYC).", "r²SCAN+rVV10 relaxation of a clean slab (8 atoms): 281 s on 16 vCPUs (AMD EPYC).", "r²SCAN+rVV10 relaxation of whole layers, with the search for lower states, in the DFT code, 18 runs (9 to 11 atoms): 527 to 1,488 s each on 8 vCPUs (AMD EPYC, Intel Xeon).", "r²SCAN+rVV10 relaxation of whole layers from a shifted start, with no symmetry, in the DFT code, 4 runs (9 to 11 atoms): 200 to 362 s each on 8 vCPUs (AMD EPYC).", "PBEsol relaxation of a bulk metal in the DFT code, 2 runs (1 to 2 atoms): 8 to 10 s each on 8 vCPUs (AMD EPYC).", "PBEsol relaxation of a clean slab (8 atoms): 15 s on 16 vCPUs (AMD EPYC).", "PBEsol relaxation of whole layers, with the search for lower states, in the DFT code, 6 runs (9 to 11 atoms): 146 to 498 s each on 8 vCPUs (AMD EPYC, Intel Xeon).", "PBEsol relaxation of whole layers from a shifted start, with no symmetry, in the DFT code, 5 runs (9 to 11 atoms): 49 to 104 s each on 8 vCPUs (AMD EPYC).", "rev-vdW-DF2 relaxation of a bulk metal in the DFT code, 2 runs (1 to 2 atoms): 11 to 14 s each on 8 vCPUs (AMD EPYC).", "rev-vdW-DF2 relaxation of a clean slab (8 atoms): 19 s on 16 vCPUs (AMD EPYC).", "rev-vdW-DF2 relaxation of whole layers, with the search for lower states, in the DFT code, 7 runs (9 to 11 atoms): 137 to 367 s each on 8 vCPUs (AMD EPYC).", "rev-vdW-DF2 relaxation of whole layers from a shifted start, with no symmetry, in the DFT code, 5 runs (9 to 11 atoms): 71 to 112 s each on 8 vCPUs (AMD EPYC).", "RPBE relaxation of a bulk metal in the DFT code, 2 runs (1 to 2 atoms): 9 s each on 8 vCPUs (AMD EPYC).", "RPBE relaxation of a clean slab (8 atoms): 21 s on 16 vCPUs (AMD EPYC).", "RPBE relaxation of whole layers, with the search for lower states, in the DFT code, 6 runs (9 to 11 atoms): 377 to 666 s each on 8 vCPUs (AMD EPYC, Intel Xeon).", "RPBE relaxation of whole layers from a shifted start, with no symmetry, in the DFT code, 5 runs (9 to 11 atoms): 263 to 624 s each on 8 vCPUs (AMD EPYC).", "r²SCAN+rVV10 single point of a clean slab, with the search for lower states, in the DFT code (8 atoms): 159 s on 16 vCPUs (AMD EPYC).", "r²SCAN+rVV10 states of a free atom in the DFT code (1 atoms): 49 s on 8 vCPUs (AMD EPYC).", "PBEsol single point of a clean slab, with the search for lower states, in the DFT code (8 atoms): 40 s on 16 vCPUs (AMD EPYC).", "PBEsol states of a free atom in the DFT code (1 atoms): 16 s on 8 vCPUs (AMD EPYC).", "rev-vdW-DF2 single point of a clean slab, with the search for lower states, in the DFT code (8 atoms): 49 s on 16 vCPUs (AMD EPYC).", "rev-vdW-DF2 states of a free atom in the DFT code (1 atoms): 31 s on 8 vCPUs (AMD EPYC).", "RPBE single point of a clean slab, with the search for lower states, in the DFT code (8 atoms): 95 s on 16 vCPUs (AMD EPYC).", "RPBE states of a free atom in the DFT code (1 atoms): 17 s on 8 vCPUs (AMD EPYC)."]}